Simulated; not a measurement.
{"material": "Fm-3m Pt(111) on P-3m1 GeSb₄Te₇(0001)", "family": "metals on semiconductors and insulators", "design": {"substrate": "GeSb4Te7", "film": "Pt", "fit": 1}, "method": "Our DFT code. r²SCAN+rVV10 with PAW at 480 eV and a dipole correction, on two stoichiometric slabs that meet at one interface, in vacuum. A metal's slab is about 12 Å thick, and another's about 18 to 22 Å, or less in the densest crystals. The learned potential PET-MAD, with D3, thins the strained film, relaxes each slab's far face, and searches the placings of a few stored endings. It moves a magnetic metal, and some other magnets, only as a whole, and those thin as a usual metal does. For up to three pairs of endings, DFT then relaxes up to 6 Å on each side of the interface, with the rest of the film rigid, and the same atoms of each slab alone. The values are those of the pair with the highest work of separation less the cost of its two cuts, which is the potential's less what the bare slabs gain in DFT. Band edges are the unstrained bulk crystals' in HSE06, plus spin–orbit shifts from r²SCAN in VASP where an element is as heavy as Cu (in a magnet, only with Se, Br, Te or I). They are lined up by the atoms' potentials in each slab's middle, and followed to the interface along any field there. Where a metal's carriers enter r²SCAN's own bands, they are read just behind the relaxed atoms. The crystals were relaxed once beforehand in VASP's r²SCAN+rVV10, and PET-MAD ranked their faces.", "check_against_measurements": {"summary": "The barriers were compared with published measurements on 249 pairs, whatever face was measured and with a pair's two barriers related by its measured gap, and were 0.45 eV off for electrons and 0.53 for holes (root mean square), with the largest misses on wide gaps. Their differences between two substrates under one metal beat predicting none, though for electrons only narrowly without the gaps of over 5 eV, but those between two metals on one substrate didn't: they were 0.44 eV off against 0.38, though 70% of those measured at 0.2 eV or more had the right sign. The works were compared with those of 62 pairs, mostly from liquid drops on ceramics or glass and then raised by 28% (the median by which the solid metals' calculated surface energies exceed their liquids' measured surface tensions), and were 0.76 J/m² too high on average, most of all on nitrides, SiC and diamond, and their differences were worse than predicting none (1.04 against 0.54 J/m²). The dipole is unchecked. Where two metals' barriers were calculated to differ by 0.65 eV or more, the measured difference was typically a third of that, so a ranking of metals is the calculation's, and may not hold in real contacts. The 25 electron barriers that were calculated at 0.6 eV or less, with 1.5 eV or more for holes, were 0.5 eV too low on average. About a fifth of the library was added after this comparison: most of its magnets, ordered alloys and semimetals, every crystal of over 24 atoms, and those with Pr, Nd or a noble gas. Eleven electron barriers with those metals, seven of them Cr's, were then 0.77 eV off, or 0.43 without Cr on BN, which was 2.2 eV too low. Three more were stopped unfinished.", "properties": {"electron barrier": {"bar": "missed, with an error in a change of substrate of 0.63 eV, against a bar of 0.40 and 1.31 for predicting no change", "least_change_taken_as_resolved": "0.65 eV"}, "hole barrier": {"bar": "missed, with an error in a change of substrate of 0.80 eV, against a bar of 0.40 and 1.71 for predicting no change", "least_change_taken_as_resolved": "0.8 eV"}}, "failed": {"a barrier's change between two metals on one substrate": "an error of 0.44 eV, against a bar of 0.40 and 0.38 for predicting no change", "work of separation": "an error in a change of 1.04 J/m², against a bar of 0.45 and 0.54 for predicting no change"}}, "known_limit": "Against measurements of liquid metals on crystals with a gap, this method's works of separation did worse than predicting no change. They are those of ideal, clean faces, and can be many times the measured ones, above all on diamond, SiC and nitrides.", "no_result": "The band edges of bulk GeSb₄Te₇ couldn't be calculated, so no DFT was run on the interface. The electrons did not reach self-consistency.", "run_times": ["structure search with the learned potential PET-MAD and D3 (78 atoms): 95 s on 16 vCPUs (AMD EPYC).", "r²SCAN+rVV10 potentials and edges of a bulk crystal in our DFT code (12 atoms): 17 s on 16 vCPUs (AMD EPYC).", "HSE06 band edges of a bulk crystal in our DFT code (12 atoms): 36 s on 16 vCPUs (AMD EPYC).", "a step, with no result: 393 s on 16 vCPUs (AMD EPYC)."]}